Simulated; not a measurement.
{"material": "P6₄22 TaSi₂(0001) on P6₃/mmc WS₂(0001)", "family": "metals on semiconductors and insulators", "design": {"substrate": "WS2", "film": "TaSi2", "fit": 1}, "method": "One abrupt interface between two stoichiometric slabs in vacuum, at 0 K, with the film strained to the substrate. Each crystal was relaxed beforehand in r²SCAN+rVV10 in VASP. The learned potential PET-MAD ranked its faces and endings, and with D3 chose the arrangement, and but for a ferromagnet set the film's thinning and inner displacements and each slab's far face, which DFT holds as they are. r²SCAN+rVV10 in our DFT code (PAW, 480 eV, dipole correction) relaxed up to 6 Å on each side of the interface, and the same atoms of each slab alone, for up to three pairs of endings. The values are those of the pair with the highest work of separation less what its two cuts cost in the potential. Band edges are those of the unstrained bulk crystals in HSE06, plus any spin–orbit shift from r²SCAN in VASP, lined up by the atoms' potentials in each slab's middle, and followed to the interface along any field there.", "check_against_measurements": {"summary": "The barriers were compared with published measurements on 249 pairs, whatever face was measured and with a pair's two barriers related by its measured gap, and were 0.45 eV off for electrons and 0.53 for holes (root mean square), with the largest misses on wide gaps. Their differences between two substrates under one metal beat predicting none, though for electrons only narrowly without the gaps of over 5 eV, but those between two metals on one substrate didn't: they were 0.44 eV off against 0.38, though 70% of those measured at 0.2 eV or more had the right sign. The works were compared with those of 62 pairs, mostly from liquid drops on ceramics or glass and then raised by 28% (the median by which the solid metals' calculated surface energies exceed their liquids' measured surface tensions), and were 0.76 J/m² too high on average, most of all on nitrides, SiC and diamond, and their differences were worse than predicting none (1.04 against 0.54 J/m²). The dipole is unchecked. Where two metals' barriers were calculated to differ by 0.65 eV or more, the measured difference was typically a third of that, so a ranking of metals is the calculation's, and may not hold in real contacts. The 25 electron barriers that were calculated at 0.6 eV or less, with 1.5 eV or more for holes, were 0.5 eV too low on average. About a fifth of the library was added after this comparison: most of its magnets, ordered alloys and semimetals, every crystal of over 24 atoms, and those with Pr, Nd or a noble gas. Eleven electron barriers with those metals, seven of them Cr's, were then 0.77 eV off, or 0.43 without Cr on BN, which was 2.2 eV too low. Three more were stopped unfinished.", "properties": {"electron barrier": {"bar": "missed, with an error in a change of substrate of 0.63 eV, against a bar of 0.40 and 1.31 for predicting no change", "least_change_taken_as_resolved": "0.65 eV"}, "hole barrier": {"bar": "missed, with an error in a change of substrate of 0.80 eV, against a bar of 0.40 and 1.71 for predicting no change", "least_change_taken_as_resolved": "0.8 eV"}}, "failed": {"a barrier's change between two metals on one substrate": "an error of 0.44 eV, against a bar of 0.40 and 0.38 for predicting no change", "work of separation": "an error in a change of 1.04 J/m², against a bar of 0.45 and 0.54 for predicting no change"}}, "known_limit": "Against measurements of liquid metals on crystals with a gap, this method's works of separation did worse than predicting no change. They are those of ideal, clean faces, and can be many times the measured ones, above all on diamond, SiC and nitrides.", "warnings": ["Nothing tests whether the two crystals would react, or whether this interface could be grown. Other faces, endings or oxygen contents can give very different values."], "substrate": {"formula": "WS2", "space_group": "P6_3/mmc", "lattice_lengths_A": [3.167, 3.167, 12.419], "face": "(0001)", "cells_in_the_ending": 1, "outer_planes_before_relaxing": "S, W at 1.6 Å", "hse06_gap_eV": 1.5, "spin_orbit_coupling_included": true, "bare_ionisation_energy_eV": 5.46, "bare_electron_affinity_eV": 3.95}, "film": {"formula": "TaSi2", "space_group": "P6_422", "lattice_lengths_A": [4.767, 4.767, 6.553], "face": "(0001)", "cells_in_the_ending": 1, "outer_planes_before_relaxing": "TaSi₂, TaSi₂ at 2.2 Å", "bare_work_function_eV": 4.38}, "fit": "3 cells of TaSi₂(0001) on 7 of WS₂(0001), with [01-10] along [5-4-10], in 60.8 Å² and 138 atoms; the film is strained by +1.5% and +1.5% in the plane and −0.4% along its normal", "values": {"electron_barrier_eV": 0.49, "hole_barrier_eV": 1.01, "work_of_separation_J_per_m2": 0.68, "shortest_distance_across_A": 2.57, "interface_dipole_eV": -0.07}, "standard_errors": {}, "definitions": {"electron_barrier_eV": "The substrate's conduction edge less the Fermi level.", "hole_barrier_eV": "The Fermi level less the substrate's valence edge.", "work_of_separation_J_per_m2": "The energy to part the interface into two relaxed slabs, with the film still strained.", "shortest_distance_across_A": "The shortest distance between an atom of the substrate and one of the film.", "interface_dipole_eV": "How far joining raises the film's levels against the substrate's, from where a common vacuum level puts them."}, "search": ["the learned potential PET-MAD, with D3's dispersion, relaxed 32 placings, and has a work of separation of 1.01 J/m² for this one", "WS₂ ends, before relaxing and in one cell of its face, in S, W at 1.6 Å", "TaSi₂ ends, before relaxing and in one cell of its face, in TaSi₂, TaSi₂ at 2.2 Å"], "other_endings": [], "bonding": "shortest distance across 2.57 Å (Si–S, the film's atom first); contacts within 1.17 times their covalent radii and 0.7 Å of both atoms' shortest: Ta–S 4.9 per nm² at 2.69–2.75 Å", "structure": {"cell_A": [[-1.584, 8.229, 0.0], [-6.335, -5.486, 0.0], [0.0, 0.0, 50.4]], "symbols": "S W S S W S S W S S W S S W S S W S S W S S W S S W S S W S S W S S W S S W S S W S S W S S W S S W S S W S S W S S W S S W S S W S S W S S W S S W S S W S S W S S W S Ta Si Si Ta Si Si Ta Si Si Ta Si Si Ta Si Si Ta Si Si Ta Si Si Ta Si Si Ta Si Si Ta Si Si Ta Si Si Ta Si Si Ta Si Si Ta Si Si Ta Si Si Ta Si Si Ta Si Si Ta Si Si", "substrate_atoms": 84, "positions_from_the_learned_potential_A": [[-3.17, -1.83, 7.61], [-4.75, -0.92, 9.17], [-3.17, -1.83, 10.73], [-4.75, -0.91, 13.78], [-3.17, -1.83, 15.34], [-4.75, -0.91, 16.91], [-3.17, -1.83, 19.99], [-4.75, -0.91, 21.55], [-3.17, -1.83, 23.12], [-4.75, -0.9, 26.14], [-3.16, -1.83, 27.7], [-4.73, -0.9, 29.24], [-4.75, 0.91, 7.61], [-6.34, 1.83, 9.17], [-4.75, 0.91, 10.73], [-6.33, 1.83, 13.78], [-4.75, 0.91, 15.34], [-6.33, 1.83, 16.91], [-4.75, 0.91, 19.99], [-6.33, 1.83, 21.55], [-4.75, 0.91, 23.12], [-6.36, 1.81, 26.19], [-4.75, 0.93, 27.73], [-6.28, 1.91, 29.35], [-1.58, 0.91, 7.61], [-3.17, 1.83, 9.17], [-1.58, 0.91, 10.73], [-3.17, 1.83, 13.78], [-1.58, 0.91, 15.34], [-3.17, 1.83, 16.91], [-1.58, 0.91, 19.99], [-3.17, 1.83, 21.55], [-1.58, 0.91, 23.12], [-3.15, 1.83, 26.16], [-1.58, 0.91, 27.74], [-3.17, 1.83, 29.27], [-3.17, 3.66, 7.61], [-4.75, 4.57, 9.17], [-3.17, 3.66, 10.73], [-4.75, 4.57, 13.78], [-3.17, 3.66, 15.34], [-4.75, 4.57, 16.91], [-3.17, 3.66, 19.99], [-4.75, 4.57, 21.55], [-3.17, 3.66, 23.12], [-4.73, 4.57, 26.13], [-3.14, 3.66, 27.73], [-4.74, 4.57, 29.24], [-6.33, 3.66, 7.61], [-6.34, -3.66, 9.17], [-6.33, 3.66, 10.73], [-6.33, -3.66, 13.78], [-6.33, 3.66, 15.34], [-6.33, -3.66, 16.91], [-6.33, 3.66, 19.99], [-6.33, -3.66, 21.55], [-6.33, 3.66, 23.12], [-6.34, -3.66, 26.14], [-6.33, 3.67, 27.7], [-6.32, -3.66, 29.27], [-6.33, -1.83, 7.61], [-1.58, 4.57, 9.17], [-6.33, -1.83, 10.73], [-1.58, 4.57, 13.78], [-6.33, -1.83, 15.34], [-1.58, 4.57, 16.91], [-6.33, -1.83, 19.99], [-1.58, 4.57, 21.55], [-6.33, -1.83, 23.12], [-1.57, 4.61, 26.2], [-6.32, -1.83, 27.72], [-1.54, 4.5, 29.37], [-1.58, 6.4, 7.61], [-1.58, -0.92, 9.17], [-1.58, 6.4, 10.73], [-1.58, -0.91, 13.78], [-1.58, 6.4, 15.34], [-1.58, -0.91, 16.91], [-1.58, 6.4, 19.99], [-1.58, -0.91, 21.55], [-1.58, 6.4, 23.12], [-1.54, -0.93, 26.19], [-1.58, 6.4, 27.83], [-1.66, -0.91, 29.35], [-1.91, 1.41, 42.68], [-6.16, -2.19, 42.79], [-3.98, -0.47, 42.79], [-4.28, 0.95, 40.61], [-1.57, 0.02, 40.61], [-2.23, 2.81, 40.61], [-2.7, -0.88, 38.45], [-0.57, 0.89, 38.45], [-3.23, 1.93, 38.45], [-1.9, 1.42, 36.28], [-6.07, -2.2, 36.29], [-4.06, -0.45, 36.28], [-4.27, 0.96, 34.11], [-1.58, 0.02, 34.12], [-2.24, 2.82, 34.11], [-2.62, -0.89, 31.99], [-0.63, 0.94, 31.99], [-3.12, 1.92, 31.87], [-5.07, 5.07, 42.68], [-2.99, 6.95, 42.79], [-7.15, 3.19, 42.79], [-5.86, -3.62, 40.61], [-4.74, 3.67, 40.61], [-3.81, -1.76, 40.61], [-5.86, 2.78, 38.45], [-3.74, 4.55, 38.45], [-4.81, -2.64, 38.45], [-5.07, 5.07, 36.27], [-2.91, 6.95, 36.3], [-7.23, 3.2, 36.29], [-5.86, -3.61, 34.14], [-4.76, 3.66, 34.12], [-3.82, -1.76, 34.11], [-5.87, 2.71, 31.98], [-3.86, 4.59, 31.98], [-4.73, -2.67, 31.98], [-6.66, 0.49, 42.68], [-4.58, 2.38, 42.79], [-2.4, 4.1, 42.79], [-2.69, 5.52, 40.61], [-6.32, -0.9, 40.61], [-6.98, 1.89, 40.61], [-1.11, 3.7, 38.45], [-5.32, -0.02, 38.45], [-1.64, 6.5, 38.45], [-6.66, 0.5, 36.28], [-4.49, 2.36, 36.29], [-2.48, 4.1, 36.3], [-2.72, 5.52, 34.18], [-6.35, -0.91, 34.14], [-6.97, 1.91, 34.15], [-1.17, 3.79, 31.99], [-5.42, -0.03, 32.0], [-1.6, 6.49, 32.08]], "relaxed_positions_A": [[-3.17, -1.83, 7.61], [-4.75, -0.92, 9.17], [-3.17, -1.83, 10.73], [-4.75, -0.91, 13.78], [-3.17, -1.83, 15.34], [-4.75, -0.91, 16.91], [-3.17, -1.83, 19.99], [-4.75, -0.91, 21.55], [-3.17, -1.83, 23.12], [-4.75, -0.88, 26.17], [-3.17, -1.81, 27.72], [-4.74, -0.88, 29.28], [-4.75, 0.91, 7.61], [-6.34, 1.83, 9.17], [-4.75, 0.91, 10.73], [-6.33, 1.83, 13.78], [-4.75, 0.91, 15.34], [-6.33, 1.83, 16.91], [-4.75, 0.91, 19.99], [-6.33, 1.83, 21.55], [-4.75, 0.91, 23.12], [-6.38, 1.83, 26.25], [-4.75, 0.95, 27.76], [-6.26, 1.96, 29.43], [-1.58, 0.91, 7.61], [-3.17, 1.83, 9.17], [-1.58, 0.91, 10.73], [-3.17, 1.83, 13.78], [-1.58, 0.91, 15.34], [-3.17, 1.83, 16.91], [-1.58, 0.91, 19.99], [-3.17, 1.83, 21.55], [-1.58, 0.91, 23.12], [-3.15, 1.84, 26.2], [-1.57, 0.93, 27.77], [-3.17, 1.84, 29.31], [-3.17, 3.66, 7.61], [-4.75, 4.57, 9.17], [-3.17, 3.66, 10.73], [-4.75, 4.57, 13.78], [-3.17, 3.66, 15.34], [-4.75, 4.57, 16.91], [-3.17, 3.66, 19.99], [-4.75, 4.57, 21.55], [-3.17, 3.66, 23.12], [-4.73, 4.58, 26.16], [-3.15, 3.67, 27.76], [-4.76, 4.61, 29.27], [-6.33, 3.66, 7.61], [-6.34, -3.66, 9.17], [-6.33, 3.66, 10.73], [-6.33, -3.66, 13.78], [-6.33, 3.66, 15.34], [-6.33, -3.66, 16.91], [-6.33, 3.66, 19.99], [-6.33, -3.66, 21.55], [-6.33, 3.66, 23.12], [-6.35, -3.63, 26.18], [-6.34, 3.7, 27.73], [-6.31, -3.64, 29.32], [-6.33, -1.83, 7.61], [-1.58, 4.57, 9.17], [-6.33, -1.83, 10.73], [-1.58, 4.57, 13.78], [-6.33, -1.83, 15.34], [-1.58, 4.57, 16.91], [-6.33, -1.83, 19.99], [-1.58, 4.57, 21.55], [-6.33, -1.83, 23.12], [-1.57, 4.64, 26.26], [-6.32, -1.82, 27.75], [-1.55, 4.49, 29.43], [-1.58, 6.4, 7.61], [-1.58, -0.92, 9.17], [-1.58, 6.4, 10.73], [-1.58, -0.91, 13.78], [-1.58, 6.4, 15.34], [-1.58, -0.91, 16.91], [-1.58, 6.4, 19.99], [-1.58, -0.91, 21.55], [-1.58, 6.4, 23.12], [-1.53, -0.91, 26.25], [-1.58, 6.42, 27.9], [-1.68, -0.9, 29.41], [-1.91, 1.39, 42.73], [-6.16, -2.21, 42.84], [-3.99, -0.48, 42.84], [-4.28, 0.94, 40.65], [-1.58, 0.0, 40.65], [-2.23, 2.79, 40.65], [-2.7, -0.89, 38.5], [-0.57, 0.88, 38.49], [-3.23, 1.92, 38.5], [-1.9, 1.4, 36.31], [-6.07, -2.21, 36.32], [-4.07, -0.48, 36.3], [-4.28, 0.94, 34.08], [-1.56, -0.0, 34.15], [-2.25, 2.82, 34.15], [-2.55, -0.96, 32.02], [-0.67, 0.92, 32.0], [-3.12, 1.96, 31.87], [-5.08, 5.05, 42.73], [-2.99, 6.94, 42.84], [-7.15, 3.17, 42.84], [-5.86, -3.63, 40.65], [-4.74, 3.66, 40.65], [-3.81, -1.78, 40.65], [-5.86, 2.77, 38.5], [-3.74, 4.54, 38.49], [-4.81, -2.66, 38.5], [-5.07, 5.06, 36.3], [-2.91, 6.96, 36.34], [-7.23, 3.18, 36.32], [-5.87, -3.63, 34.13], [-4.75, 3.64, 34.12], [-3.83, -1.77, 34.11], [-5.9, 2.67, 31.99], [-3.76, 4.57, 31.98], [-4.54, -2.79, 31.92], [-6.66, 0.48, 42.73], [-4.58, 2.36, 42.84], [-2.4, 4.09, 42.84], [-2.69, 5.51, 40.65], [-6.33, -0.91, 40.65], [-6.98, 1.88, 40.65], [-1.11, 3.68, 38.5], [-5.33, -0.03, 38.49], [-1.65, 6.49, 38.5], [-6.66, 0.48, 36.31], [-4.5, 2.35, 36.3], [-2.49, 4.06, 36.34], [-2.72, 5.51, 34.24], [-6.32, -0.95, 34.14], [-7.01, 1.89, 34.16], [-1.23, 3.82, 32.02], [-5.58, 0.0, 31.97], [-1.62, 6.44, 32.08]], "largest_force_eV_per_A": 0.038}, "run_times": ["structure search with the learned potential PET-MAD and D3 (138 atoms): 188 s on 16 vCPUs (AMD EPYC).", "r²SCAN+rVV10 potentials and edges of a bulk crystal in our DFT code (6 atoms): 7 s on 16 vCPUs (AMD EPYC).", "HSE06 band edges of a bulk crystal in our DFT code (6 atoms): 10 s on 16 vCPUs (AMD EPYC).", "r²SCAN+rVV10 relaxation of a slab in our DFT code, 3 runs (54 to 138 atoms): 24 to 229 s each on 16 vCPUs (AMD EPYC).", "r²SCAN+rVV10 single point of a slab in our DFT code (138 atoms): 276 s on 60 vCPUs (AMD EPYC).", "r²SCAN+rVV10 single point of a slab in our DFT code, 2 runs (54 to 84 atoms): 71 to 160 s each on 16 vCPUs (AMD EPYC)."]}